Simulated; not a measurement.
{"film": "amorphous Ga–Zn oxide (Ga:Zn = 5:1)", "defect": "one added Cl", "method": "Plane-wave PAW DFT in our DFT code, at the one k-point (¼, ¼, ¼) and at the film's own fixed lattice. r²SCAN found the structures, with the middle of a smooth cutoff at 330 eV in the searches and then at 540 eV. HSE06, DD-PBE0 and HISS are single points at those structures, at 510 eV. DD-PBE0 has 1/ε∞ = 0.309 of exact exchange, by the film's calculated ε∞, and HISS is a double range-separated hybrid. An even number of electrons was relaxed without spin, and then tested for a lower magnetic state in r²SCAN, but not in the hybrids. \"HSE06, relaxed\" is no single point, but has each structure converged again in HSE06. At each charge DFT relaxed starting structures about the site. Where a first round of those gave a form of the wanted sort, with an even number of electrons, a learned potential proposed more. The lowest form of that sort was taken, which needn't be the lowest in the cell. Where hops were searched, it then settled, step by step, into any lower minimum that it reaches with its charge kept, either over less than 0.2 eV or, if that minimum is no hop away, by a way no higher than its lowest hop. The film wasn't annealed about it. Only the ion Cl⁻ was searched, between the film's atoms or in the place of an O that it pushes out. The first starts lay within about 3.5 Å of the chosen O, and were followed wherever they relaxed to. A hop moves the defect by over 1.5 Å, or changes which anions are bonded to each other. It keeps its charge all the way, and in r²SCAN has a barrier back of at least 0.15 eV. Ways on which the charge leaves for a band weren't aimed at, and don't count. A move of under 2.5 Å counts only if the ion both loses a metal and gains one. Changing places with an O was hardly searched. A hop may only cross the void that it's in, and leaving that can take several times as much, so the lowest doesn't show how mobile it is. A hop's barrier is r²SCAN's highest saddle over the start, with no zero-point energy or correction for images. Where it has several, those within 0.1 eV of that one were tested too, and some lower ones, as where its prefactor is large. Its rate adds the waiting time over any of them that lengthens the wait by a quarter or more in some method. An untested one may still be the slowest. A rate is along that one way, and counts no time in any minimum but the start. A hop's end may fall further. A single hop may be undone, so these aren't the activation energies of diffusion. Rates are from harmonic transition-state theory with quantum modes and no thermal expansion, times Skodje and Truhlar's tunnelling factor for a parabolic barrier. A prefactor is one saddle's rate divided by exp(−barrier/kT), so it includes the zero-point energy, which the barrier leaves out. Every method's rate has r²SCAN's prefactor, in which any other mode within 15 cm⁻¹ of zero counts as 15. A hop is a site's lowest of its sort in r²SCAN, even where the defect would sooner ionise. A site has no value where none of that sort was converged, and may have none where its search suggests a lower one, so those that have one needn't be typical. Nor has it one in a method in which the hop is shallow, with a filled level at its start or a counted saddle over the conduction edge or within 0.3 eV of it. Of a site's hops that end with the same sort of bonds among anions, only the lowest counts, and none does where a lower way was left unjoined. Two sites that lead to one form and hop count once. Each quantity is over the sites that have it in all the methods shown, if there are at least four, and a method that lacks over a fifth of its sites isn't shown. Any groups are by the metals about the defect's anion at the start.", "film's_making": "The film is modelled by 8 cubic, periodic and stoichiometric cells of 174 atoms, with no surface and no hydrogen of their own. A learned potential cooled each from a melt, at 10 K/ps from 1,900 to 700 K, at no pressure. r²SCAN relaxed the cells to zero pressure, though a cube keeps a shear stress of about 1 GPa, and aged them: it put a vacancy (neutral, and +2) or a proton at each O, or a hydride beside each metal atom, relaxed, undid that and relaxed again, and kept any form that was over 0.04 eV lower with no O–O or metal–metal bond. A wider search can still find lower ones. A sputtered or ALD film isn't made so, and its structure may differ.", "known_errors": {"hops": "At 14 sites of seven such defects in two compositions, r²SCAN's search was repeated with about twice the starts and paths. Two, of F and Cl in an O's place, found lower starts and hadn't ended. Of the others' 14 lowest barriers, eight stayed within 0.05 eV, and six fell, by 3 to 23%, so a lower hop is often missed. Converged again in cells four times as large, in r²SCAN at the lower cutoff, 13 barriers moved by 0.06 eV (root mean square; 4% of their mean), and one of them by about 20%. Another, which moves 26 atoms, didn't converge there. At the same structures, 94 r²SCAN barriers, none of them O₂'s, differed in VASP by 0.05 eV (root mean square; 4% of their mean), and the oxide ion's by 9%. Against the RPA at the same structures, 131 barriers of F, Cl, N₂ and the oxide ion differed by 8% in r²SCAN, 4% in HSE06, 5% in DD-PBE0 and 14% in HISS (root mean squares, over their mean of 1.3 eV). These defects' prefactors weren't tested, and nor was the harmonic approximation."}, "lab_check": {"hops": "We know of no measured barrier or rate that is surely this defect's, so these values are unchecked."}, "density_g/cm³": 5.2, "sites": "8 in 8 cells, each an O that was chosen at random, apart from its cell's others", "sites_at_which_a_hop_was_found,_by_charge": {"−1": 8}, "the barrier of the lowest hop found at charge −1 (Cl moves to another place), in eV": {"sites": 7, "mean": {"r²SCAN": 1.21, "HSE06": 1.25, "DD-PBE0": 1.28, "HISS": 1.35, "HSE06, relaxed": 1.24}, "standard_deviation": {"r²SCAN": 0.52, "HSE06": 0.51, "DD-PBE0": 0.51, "HISS": 0.53, "HSE06, relaxed": 0.51}, "least": {"r²SCAN": 0.49, "HSE06": 0.57, "DD-PBE0": 0.65, "HISS": 0.79, "HSE06, relaxed": 0.57}, "most": {"r²SCAN": 1.95, "HSE06": 1.96, "DD-PBE0": 1.99, "HISS": 2.11, "HSE06, relaxed": 1.97}}, "log10 of the rate per second of the lowest hop found at charge −1 (Cl moves to another place), at 100 °C": {"sites": 7, "mean": {"r²SCAN": -2.9, "HSE06": -3.3, "DD-PBE0": -3.8, "HISS": -4.8, "HSE06, relaxed": -3.3}, "standard_deviation": {"r²SCAN": 6.9, "HSE06": 6.8, "DD-PBE0": 6.8, "HISS": 7.0, "HSE06, relaxed": 6.8}}, "log10 of the rate per second of the lowest hop found at charge −1 (Cl moves to another place), at 250 °C": {"sites": 7, "mean": {"r²SCAN": 1.8, "HSE06": 1.4, "DD-PBE0": 1.1, "HISS": 0.4, "HSE06, relaxed": 1.5}, "standard_deviation": {"r²SCAN": 5.0, "HSE06": 4.9, "DD-PBE0": 4.8, "HISS": 5.0, "HSE06, relaxed": 4.9}}, "log10 of the rate per second of the lowest hop found at charge −1 (Cl moves to another place), at 400 °C": {"sites": 7, "mean": {"r²SCAN": 4.4, "HSE06": 4.1, "DD-PBE0": 3.8, "HISS": 3.3, "HSE06, relaxed": 4.1}, "standard_deviation": {"r²SCAN": 3.9, "HSE06": 3.8, "DD-PBE0": 3.7, "HISS": 3.8, "HSE06, relaxed": 3.8}}}